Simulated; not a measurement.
{"series": "Ordered monolayers: R = 12,12,12-trifluorododecyl; bare wurtzite ZnO(10-10); 2.98 molecules per nm²", "what_changes": "the head", "about": "These values are gathered from the members' own records, and the series may have further members that aren't given here. A pair of members is compared in the methods that have both. The methods disagree on it if two put it in opposite orders, each by more than any stated margin, and it's otherwise too close to tell if one is within that margin. Signs are counted likewise. A percentage is null where the mean size is within the margin. Agreement between methods doesn't show that they're right.", "quantities": [{"quantity": "the energy of the equation, per molecule, in eV", "methods_and_checks": ["Plane-wave PAW DFT in VASP 6.6.1, at 0 K with no vibrations. rev-vdW-DF2 relaxed the structures, and r²SCAN+rVV10, optB88-vdW and BEEF-vdW are single points on those. These calculations missed our marks against measured monolayers, as their changes of work function are off by 69 to 87%, mostly too negative, and their energies are unchecked. A second, harder search of 55 random layers found a packing over 0.1 eV lower for 3 of them, by up to 0.3 eV (16%). It moved their changes of work function, which depend strongly on the packing, by about 0.14 eV (12%) on average, and by up to 1.6 eV."], "members": [{"member": "R–COOH → RCOO* + H*", "rev-vdW-DF2": -3.25, "r²SCAN+rVV10": -3.46, "optB88-vdW": -3.78, "BEEF-vdW": -3.06}, {"member": "R–PO(OH)₂ → RPO₃H* + H*", "rev-vdW-DF2": -4.12, "r²SCAN+rVV10": -4.4, "optB88-vdW": -4.65, "BEEF-vdW": -3.78}, {"member": "R–SH → RS* + H*", "rev-vdW-DF2": -2.85, "r²SCAN+rVV10": -3.06, "optB88-vdW": -3.33, "BEEF-vdW": -2.53}], "agreement": {"margin": 0.1, "all methods": {"on_each_member's_sign": {"agree": 3, "disagree": 0}, "on_each_pair's_order": {"agree": 3, "disagree": 0}}, "r²SCAN+rVV10 against rev-vdW-DF2": {"on_each_member's_sign": {"agree": 3, "disagree": 0}, "on_each_pair's_order": {"agree": 3, "disagree": 0}, "mean_difference": -0.233, "mean_absolute_difference_as_percent_of_the_mean_size": 6.8, "mean_absolute_difference_in_changes_between_members_as_percent_of_their_mean_size": 5.5}, "optB88-vdW against rev-vdW-DF2": {"on_each_member's_sign": {"agree": 3, "disagree": 0}, "on_each_pair's_order": {"agree": 3, "disagree": 0}, "mean_difference": -0.513, "mean_absolute_difference_as_percent_of_the_mean_size": 15.1, "mean_absolute_difference_in_changes_between_members_as_percent_of_their_mean_size": 3.9}, "BEEF-vdW against rev-vdW-DF2": {"on_each_member's_sign": {"agree": 3, "disagree": 0}, "on_each_pair's_order": {"agree": 3, "disagree": 0}, "mean_difference": 0.283, "mean_absolute_difference_as_percent_of_the_mean_size": 8.3, "mean_absolute_difference_in_changes_between_members_as_percent_of_their_mean_size": 11.8}}}, {"quantity": "the change of work function, in eV", "methods_and_checks": ["Plane-wave PAW DFT in VASP 6.6.1, at 0 K with no vibrations. rev-vdW-DF2 relaxed the structures, and r²SCAN+rVV10, optB88-vdW and BEEF-vdW are single points on those. These calculations missed our marks against measured monolayers, as their changes of work function are off by 69 to 87%, mostly too negative, and their energies are unchecked. A second, harder search of 55 random layers found a packing over 0.1 eV lower for 3 of them, by up to 0.3 eV (16%). It moved their changes of work function, which depend strongly on the packing, by about 0.14 eV (12%) on average, and by up to 1.6 eV."], "members": [{"member": "R–COOH → RCOO* + H*", "rev-vdW-DF2": -0.17, "r²SCAN+rVV10": -0.11, "optB88-vdW": -0.16, "BEEF-vdW": -0.06}, {"member": "R–PO(OH)₂ → RPO₃H* + H*", "rev-vdW-DF2": 0.09, "r²SCAN+rVV10": 0.18, "optB88-vdW": 0.09, "BEEF-vdW": 0.2}, {"member": "R–SH → RS* + H*", "rev-vdW-DF2": -0.56, "r²SCAN+rVV10": -0.5, "optB88-vdW": -0.56, "BEEF-vdW": -0.48}], "agreement": {"margin": 0.3, "all methods": {"on_each_member's_sign": {"agree": 1, "disagree": 0, "too_close_to_tell": 2}, "on_each_pair's_order": {"agree": 2, "disagree": 0, "too_close_to_tell": 1}}, "r²SCAN+rVV10 against rev-vdW-DF2": {"on_each_member's_sign": {"agree": 1, "disagree": 0, "too_close_to_tell": 2}, "on_each_pair's_order": {"agree": 2, "disagree": 0, "too_close_to_tell": 1}, "mean_difference": 0.07, "mean_absolute_difference_as_percent_of_the_mean_size": null, "mean_absolute_difference_in_changes_between_members_as_percent_of_their_mean_size": 4.6}, "optB88-vdW against rev-vdW-DF2": {"on_each_member's_sign": {"agree": 1, "disagree": 0, "too_close_to_tell": 2}, "on_each_pair's_order": {"agree": 2, "disagree": 0, "too_close_to_tell": 1}, "mean_difference": 0.00333, "mean_absolute_difference_as_percent_of_the_mean_size": null, "mean_absolute_difference_in_changes_between_members_as_percent_of_their_mean_size": 1.5}, "BEEF-vdW against rev-vdW-DF2": {"on_each_member's_sign": {"agree": 1, "disagree": 0, "too_close_to_tell": 2}, "on_each_pair's_order": {"agree": 2, "disagree": 0, "too_close_to_tell": 1}, "mean_difference": 0.1, "mean_absolute_difference_as_percent_of_the_mean_size": null, "mean_absolute_difference_in_changes_between_members_as_percent_of_their_mean_size": 4.6}}}]}